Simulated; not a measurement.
{"material": "P2/c YTaO₄(001) on Fm-3m AgCl(110)", "family": "junctions of semiconductors and insulators", "design": {"substrate": "AgCl", "film": "YTaO4", "fit": 1}, "method": "One abrupt interface between two stoichiometric slabs in vacuum, at 0 K, with the film strained to the substrate. Indices are on the axes of each space group's standard setting. Each crystal was relaxed beforehand in r²SCAN+rVV10 in VASP. The learned potential PET-MAD ranked its faces and endings, and with D3 chose the arrangement, and but for magnetic metals and some other magnets set the film's thinning and inner displacements and each slab's far face, which DFT holds as they are. r²SCAN+rVV10 in our DFT code (PAW, 480 eV, dipole correction) relaxed up to 6 Å on each side of the interface, and the same atoms of each slab alone, for up to three pairs of endings. The values are those of the pair with the highest work of separation less the cost of its two cuts, which is the potential's less what the bare slabs gain in DFT. That pair's bare substrate is then looked up in a table, made once beforehand, of the slabs that this library's calculations relaxed for the same cut of that face. The lowest in the same cell and on the same k-mesh is taken, unless one on another mesh, or in a smaller cell that tiles this one, is clearly lower. Any with more paired anions is passed over. The table's slab is run as it stands, in this cell and on this k-mesh, and here it's 0.06 J/m² lower than the search's own. So the work of separation, the substrate's bare levels and the dipole are that slab's. The bare film is the search's own, and may not be its lowest. The field that carries the joined cell's band edges to the interface is still fitted with the search's own slab. Band edges are those of the unstrained bulk crystals in HSE06, plus any spin–orbit shift, lined up by the atoms' potentials in each slab's middle, and followed to the interface along any field there. The spin–orbit shifts of AgCl and YTaO₄ are from r²SCAN in VASP.", "check_against_measurements": {"summary": "The valence offsets were compared with published measurements on 103 pairs, whatever face was measured, and the conduction offsets on 40, many of them derived from measured gaps. They were 0.91 and 0.93 eV off (root mean square). Half of the valence offsets were within 0.38 eV, but 19 missed by over 1 eV, and the worst by 3.9 eV. Sorted afterwards, those with a face that is said to be made neutral by a partly filled plane, or with a warning of a field, did no better than predicting no change, and those with a gap of over 6 eV were about 1.2 eV off. The work and the dipole are unchecked. About a fifth of the library was added after this comparison: most of its magnets, ordered alloys and semimetals, every crystal of over 24 atoms, and those with Pr, Nd or a noble gas.", "properties": {"valence offset": {"bar": "missed, with a mean error in a change of 0.92 eV, against a bar of 0.35 and 1.76 for predicting no change", "least_change_taken_as_resolved": "0.95 eV"}, "conduction offset": {"bar": "missed, with a mean error in a change of 0.70 eV, against a bar of 0.35 and 1.42 for predicting no change", "least_change_taken_as_resolved": "0.95 eV"}}}, "known_limit": "Our DFT code often warns that a k-mesh, which is shifted off Γ, lacks the crystal's symmetry. For 107 bulk crystals with that warning, the HSE06 gaps were within 0.1 eV of VASP's. Its effect on the slabs is untested.", "warnings": ["Nothing tests how far the two crystals would react in time, or whether this interface could be grown. Other faces, endings or oxygen contents can give very different values."], "caution": "Some of these results are doubtful; see the notes after them.", "substrate": {"formula": "AgCl", "space_group": "Fm-3m", "lattice_lengths_A": [5.502, 5.502, 5.502], "face": "(110)", "cells_in_the_ending": 1, "outer_planes_before_relaxing": "AgCl, AgCl at 1.9 Å", "on_the_relaxed_bare_face": "each element's outermost atom lies at a depth of 0.0 Å for Cl and 0.9 Å for Ag", "hse06_gap_eV": 2.36, "r2scan_rvv10_gap_without_spin_orbit_coupling_eV": 1.42, "spin_orbit_coupling_included": true, "bare_ionisation_energy_eV": 7.05, "bare_electron_affinity_eV": 4.69}, "film": {"formula": "YTaO4", "space_group": "P2/c", "lattice_lengths_A": [5.108, 5.432, 5.293], "face": "(001)", "cells_in_the_ending": 1, "outer_planes_before_relaxing": "O, O at 0.5 Å, YTa at 1.3 Å, O at 2.1 Å (the cut goes through a plane of O₂, and leaves it partly filled, with O)", "on_the_relaxed_bare_face": "each element's outermost atom lies at a depth of 0.0 Å for O, 1.1 Å for Ta and 1.1 Å for Y", "note": "The lattice lengths are the unstrained crystal's, and the bare levels the strained film's.", "hse06_gap_eV": 5.63, "r2scan_rvv10_gap_without_spin_orbit_coupling_eV": 4.56, "spin_orbit_coupling_included": true, "bare_ionisation_energy_eV": 8.7, "bare_electron_affinity_eV": 3.07}, "fit": "3 cells of YTaO₄(001) on 4 of AgCl(110), with [010] along [001], in 85.6 Å² and 222 atoms; the film is strained by +1.6% and +1.3% in the plane and −0.9% along its normal", "values": {"valence_offset_eV": -1.94, "conduction_offset_eV": 1.33, "work_of_separation_J_per_m2": 0.85, "shortest_distance_across_A": 2.24, "interface_dipole_eV": -0.29, "alignment": "straddling (type I), with the lower conduction edge in AgCl and the higher valence edge in AgCl"}, "standard_errors": {}, "definitions": {"valence_offset_eV": "The film's valence edge less the substrate's.", "conduction_offset_eV": "The film's conduction edge less the substrate's.", "work_of_separation_J_per_m2": "The energy to part the interface into two relaxed slabs, with the film still strained.", "shortest_distance_across_A": "The shortest distance between an atom of the substrate and one of the film.", "interface_dipole_eV": "How far joining raises the film's levels against the substrate's, from where a common vacuum level puts them."}, "search": ["the learned potential PET-MAD, with D3's dispersion, relaxed 32 placings, and has a work of separation of 0.88 J/m² for this one, against its own bare slabs", "AgCl ends, before relaxing and in one cell of its face, in AgCl, AgCl at 1.9 Å", "YTaO₄ ends, before relaxing and in one cell of its face, in O, O at 0.5 Å, YTa at 1.3 Å, O at 2.1 Å (the cut goes through a plane of O₂, and leaves it partly filled, with O)"], "other_endings": [], "bonding": "shortest distance across 2.24 Å (O–Ag, the film's atom first); contacts within 1.17 times their covalent radii and 0.7 Å of both atoms' shortest: O–Ag 4.7 per nm² at 2.24–2.31 Å, Y–Cl 4.7 per nm² at 2.76–2.96 Å, Ta–Cl 1.2 per nm² at 3.10 Å", "structure": {"cell_A": [[0.0, 5.502, 0.0], [-15.562, 0.0, 0.0], [0.0, 0.0, 56.0]], "symbols": "Ag Cl Ag Cl Ag Cl Ag Cl Ag Cl Ag Cl Ag Cl Ag Cl Ag Cl Ag Cl Ag Cl Ag Cl Ag Cl Ag Cl Ag Cl Ag Cl Ag Cl Ag Cl Ag Cl Ag Cl Ag Cl Ag Cl Ag Cl Ag Cl Ag Cl Ag Cl Ag Cl Ag Cl Ag Cl Ag Cl Ag Cl Ag Cl Ag Cl Ag Cl Ag Cl Ag Cl Ag Cl Ag Cl Ag Cl Ag Cl Ag Cl Ag Cl Ag Cl Ag Cl Ag Cl Ag Cl Ag Cl Ag Cl O O Y Ta O O O O Y Ta O O O O Y Ta O O O O Y Ta O O O O Y Ta O O O O Y Ta O O O O Y Ta O O O O Y Ta O O O O Y Ta O O O O Y Ta O O O O Y Ta O O O O Y Ta O O O O Y Ta O O O O Y Ta O O O O Y Ta O O O O Y Ta O O O O Y Ta O O O O Y Ta O O O O Y Ta O O O O Y Ta O O O O Y Ta O O", "substrate_atoms": 96, "positions_from_the_learned_potential_A": [[-9.73, 2.77, 7.83], [-9.72, 0.02, 7.5], [-11.66, 0.02, 9.39], [-11.68, 2.77, 9.62], [-9.73, 2.75, 11.57], [-9.72, 0.01, 11.48], [-11.67, 0.0, 13.47], [-11.67, 2.75, 13.47], [-9.73, 2.75, 15.41], [-9.73, 0.0, 15.41], [-11.67, 0.0, 17.36], [-11.67, 2.75, 17.36], [-9.73, 2.75, 19.3], [-9.73, 0.0, 19.3], [-11.67, 0.0, 21.25], [-11.67, 2.75, 21.25], [-9.73, 2.75, 23.19], [-9.73, 0.0, 23.19], [-11.77, 0.07, 25.25], [-11.66, 2.82, 25.16], [-9.16, 3.07, 27.44], [-9.72, 0.23, 27.09], [-11.49, 0.05, 29.14], [-11.3, 2.9, 28.91], [-5.84, 2.77, 7.83], [-5.83, 0.02, 7.5], [-7.77, 0.02, 9.39], [-7.78, 2.77, 9.62], [-5.84, 2.75, 11.57], [-5.83, 0.01, 11.48], [-7.78, 0.0, 13.47], [-7.78, 2.75, 13.47], [-5.84, 2.75, 15.41], [-5.84, 0.0, 15.41], [-7.78, 0.0, 17.36], [-7.78, 2.75, 17.36], [-5.84, 2.75, 19.3], [-5.84, 0.0, 19.3], [-7.78, 0.0, 21.25], [-7.78, 2.75, 21.25], [-5.84, 2.75, 23.19], [-5.84, 0.0, 23.19], [-7.89, 0.11, 25.04], [-7.79, 2.86, 25.17], [-5.83, 2.81, 27.14], [-5.81, 0.09, 26.66], [-7.59, 0.98, 28.51], [-7.14, 3.87, 29.24], [-1.95, 2.77, 7.83], [-1.94, 0.02, 7.5], [-3.88, 0.02, 9.39], [-3.89, 2.77, 9.62], [-1.95, 2.75, 11.57], [-1.94, 0.01, 11.48], [-3.89, 0.0, 13.47], [-3.89, 2.75, 13.47], [-1.95, 2.75, 15.41], [-1.95, 0.0, 15.41], [-3.89, 0.0, 17.36], [-3.89, 2.75, 17.36], [-1.95, 2.75, 19.3], [-1.95, 0.0, 19.3], [-3.89, 0.0, 21.25], [-3.89, 2.75, 21.25], [-1.95, 2.75, 23.19], [-1.95, 0.0, 23.19], [-3.76, 0.0, 25.03], [-3.87, 2.75, 25.23], [-2.54, 2.48, 27.59], [-2.08, 5.3, 27.2], [-4.16, 4.56, 28.67], [-4.64, 1.69, 29.44], [-13.62, 2.77, 7.83], [-13.61, 0.02, 7.5], [-15.55, 0.02, 9.39], [-0.0, 2.77, 9.62], [-13.62, 2.75, 11.57], [-13.61, 0.01, 11.48], [0.0, 0.0, 13.47], [0.0, 2.75, 13.47], [-13.62, 2.75, 15.41], [-13.62, 0.0, 15.41], [0.0, 0.0, 17.36], [0.0, 2.75, 17.36], [-13.62, 2.75, 19.3], [-13.62, 0.0, 19.3], [0.0, 0.0, 21.25], [0.0, 2.75, 21.25], [-13.62, 2.75, 23.19], [-13.62, 0.0, 23.19], [-15.55, 5.42, 25.29], [-0.03, 2.68, 25.15], [-13.58, 2.72, 27.22], [-13.66, 5.48, 27.26], [-0.24, 5.46, 29.17], [-0.25, 2.63, 28.87], [-0.61, 1.28, 48.5], [-3.78, 4.39, 48.29], [-2.27, 2.75, 47.38], [-4.9, 0.08, 47.44], [-1.05, 4.44, 46.7], [-3.57, 1.04, 46.35], [-0.86, 1.58, 45.91], [-3.49, 3.61, 45.62], [-2.08, 5.36, 44.83], [-4.69, 2.4, 44.81], [-0.66, 3.63, 44.02], [-3.33, 1.63, 43.58], [-0.52, 0.98, 43.42], [-3.18, 4.52, 42.99], [-1.77, 2.77, 42.2], [-4.36, 0.23, 42.2], [-5.55, 4.52, 41.41], [-3.03, 0.94, 40.91], [-5.39, 1.66, 40.88], [-2.87, 3.58, 40.39], [-1.47, 5.33, 39.6], [-4.06, 2.37, 39.59], [-5.24, 3.59, 38.8], [-2.72, 1.66, 38.31], [-5.08, 0.94, 38.28], [-2.57, 4.52, 37.78], [-1.16, 2.77, 36.99], [-3.75, 0.23, 36.99], [-4.94, 4.52, 36.2], [-2.41, 0.97, 35.76], [-4.8, 1.64, 35.59], [-2.28, 3.6, 35.17], [-0.88, 5.35, 34.4], [-3.47, 2.41, 34.36], [-4.65, 3.63, 33.53], [-2.11, 1.55, 33.25], [-4.54, 1.06, 32.83], [-1.89, 4.38, 32.55], [-0.65, 2.71, 31.76], [-3.13, 0.1, 31.8], [-4.21, 4.38, 30.92], [-2.0, 1.07, 30.71], [-5.8, 1.28, 48.5], [-8.97, 4.39, 48.29], [-7.46, 2.75, 47.38], [-10.09, 0.08, 47.44], [-6.23, 4.44, 46.7], [-8.76, 1.04, 46.35], [-6.05, 1.58, 45.91], [-8.67, 3.61, 45.62], [-7.26, 5.36, 44.83], [-9.88, 2.4, 44.81], [-5.85, 3.63, 44.02], [-8.52, 1.63, 43.58], [-5.71, 0.98, 43.42], [-8.36, 4.52, 42.99], [-6.96, 2.77, 42.2], [-9.55, 0.23, 42.2], [-10.74, 4.52, 41.41], [-8.22, 0.94, 40.91], [-10.58, 1.66, 40.88], [-8.06, 3.58, 40.39], [-6.65, 5.33, 39.6], [-9.25, 2.37, 39.59], [-10.43, 3.59, 38.8], [-7.91, 1.66, 38.31], [-10.27, 0.94, 38.28], [-7.75, 4.52, 37.78], [-6.35, 2.77, 36.99], [-8.94, 0.23, 36.99], [-10.13, 4.52, 36.2], [-7.6, 0.97, 35.75], [-9.98, 1.65, 35.61], [-7.44, 3.62, 35.16], [-6.04, 5.35, 34.34], [-8.61, 2.4, 34.38], [-9.77, 3.65, 33.53], [-7.29, 1.57, 33.25], [-9.8, 1.05, 32.93], [-7.1, 4.44, 32.47], [-5.88, 2.76, 31.71], [-8.52, 0.04, 31.84], [-9.74, 4.5, 30.94], [-7.79, 1.29, 30.71], [-10.98, 1.28, 48.5], [-14.15, 4.39, 48.29], [-12.64, 2.75, 47.38], [-15.27, 0.08, 47.44], [-11.42, 4.44, 46.7], [-13.94, 1.04, 46.35], [-11.24, 1.58, 45.91], [-13.86, 3.61, 45.62], [-12.45, 5.36, 44.83], [-15.07, 2.4, 44.81], [-11.04, 3.63, 44.02], [-13.7, 1.63, 43.58], [-10.9, 0.98, 43.42], [-13.55, 4.52, 42.99], [-12.15, 2.77, 42.2], [-14.74, 0.23, 42.2], [-0.36, 4.52, 41.41], [-13.41, 0.94, 40.91], [-0.2, 1.66, 40.88], [-13.25, 3.58, 40.39], [-11.84, 5.33, 39.6], [-14.44, 2.37, 39.59], [-0.05, 3.59, 38.8], [-13.1, 1.66, 38.31], [-15.46, 0.94, 38.28], [-12.94, 4.52, 37.78], [-11.54, 2.77, 36.99], [-14.13, 0.23, 36.99], [-15.31, 4.52, 36.2], [-12.78, 0.97, 35.76], [-15.17, 1.65, 35.61], [-12.63, 3.61, 35.17], [-11.23, 5.35, 34.4], [-13.82, 2.41, 34.39], [-14.95, 3.66, 33.54], [-12.5, 1.54, 33.27], [-14.97, 1.06, 32.9], [-12.28, 4.38, 32.54], [-11.04, 2.75, 31.76], [-13.62, 0.05, 31.89], [-14.76, 4.44, 30.96], [-12.77, 1.15, 30.71]], "relaxed_positions_A": [[-9.73, 2.77, 7.83], [-9.72, 0.02, 7.5], [-11.66, 0.02, 9.39], [-11.68, 2.77, 9.62], [-9.73, 2.75, 11.57], [-9.72, 0.01, 11.48], [-11.67, 0.0, 13.47], [-11.67, 2.75, 13.47], [-9.73, 2.75, 15.41], [-9.73, 0.0, 15.41], [-11.67, 0.0, 17.36], [-11.67, 2.75, 17.36], [-9.73, 2.75, 19.3], [-9.73, 0.0, 19.3], [-11.67, 0.0, 21.25], [-11.67, 2.75, 21.25], [-9.73, 2.75, 23.19], [-9.73, 0.0, 23.19], [-11.74, 0.07, 25.21], [-11.67, 2.82, 25.15], [-9.2, 3.07, 27.41], [-9.71, 0.22, 27.08], [-11.49, 0.04, 29.08], [-11.33, 2.9, 28.88], [-5.84, 2.77, 7.83], [-5.83, 0.02, 7.5], [-7.77, 0.02, 9.39], [-7.78, 2.77, 9.62], [-5.84, 2.75, 11.57], [-5.83, 0.01, 11.48], [-7.78, 0.0, 13.47], [-7.78, 2.75, 13.47], [-5.84, 2.75, 15.41], [-5.84, 0.0, 15.41], [-7.78, 0.0, 17.36], [-7.78, 2.75, 17.36], [-5.84, 2.75, 19.3], [-5.84, 0.0, 19.3], [-7.78, 0.0, 21.25], [-7.78, 2.75, 21.25], [-5.84, 2.75, 23.19], [-5.84, 0.0, 23.19], [-7.87, 0.08, 25.04], [-7.79, 2.83, 25.17], [-5.83, 2.8, 27.12], [-5.78, 0.08, 26.69], [-7.56, 0.95, 28.47], [-7.14, 3.84, 29.24], [-1.95, 2.77, 7.83], [-1.94, 0.02, 7.5], [-3.88, 0.02, 9.39], [-3.89, 2.77, 9.62], [-1.95, 2.75, 11.57], [-1.94, 0.01, 11.48], [-3.89, 0.0, 13.47], [-3.89, 2.75, 13.47], [-1.95, 2.75, 15.41], [-1.95, 0.0, 15.41], [-3.89, 0.0, 17.36], [-3.89, 2.75, 17.36], [-1.95, 2.75, 19.3], [-1.95, 0.0, 19.3], [-3.89, 0.0, 21.25], [-3.89, 2.75, 21.25], [-1.95, 2.75, 23.19], [-1.95, 0.0, 23.19], [-3.77, -0.0, 25.01], [-3.88, 2.75, 25.23], [-2.36, 2.49, 27.41], [-2.09, 5.3, 27.2], [-4.11, 4.47, 28.65], [-4.63, 1.66, 29.5], [-13.62, 2.77, 7.83], [-13.61, 0.02, 7.5], [-15.55, 0.02, 9.39], [-0.0, 2.77, 9.62], [-13.62, 2.75, 11.57], [-13.61, 0.01, 11.48], [0.0, 0.0, 13.47], [0.0, 2.75, 13.47], [-13.62, 2.75, 15.41], [-13.62, 0.0, 15.41], [0.0, 0.0, 17.36], [0.0, 2.75, 17.36], [-13.62, 2.75, 19.3], [-13.62, 0.0, 19.3], [0.0, 0.0, 21.25], [0.0, 2.75, 21.25], [-13.62, 2.75, 23.19], [-13.62, 0.0, 23.19], [-15.55, 5.43, 25.25], [-0.06, 2.68, 25.16], [-13.57, 2.72, 27.17], [-13.66, 5.48, 27.21], [-0.2, 5.48, 29.11], [-0.19, 2.64, 28.84], [-0.63, 1.29, 48.46], [-3.8, 4.39, 48.24], [-2.29, 2.76, 47.33], [-4.92, 0.09, 47.4], [-1.07, 4.44, 46.66], [-3.59, 1.05, 46.3], [-0.88, 1.59, 45.86], [-3.51, 3.62, 45.58], [-2.1, 5.36, 44.79], [-4.71, 2.4, 44.77], [-0.68, 3.63, 43.97], [-3.35, 1.64, 43.54], [-0.55, 0.98, 43.38], [-3.2, 4.52, 42.95], [-1.79, 2.77, 42.16], [-4.38, 0.24, 42.16], [-5.57, 4.52, 41.37], [-3.05, 0.95, 40.87], [-5.41, 1.66, 40.84], [-2.89, 3.59, 40.34], [-1.49, 5.34, 39.56], [-4.08, 2.37, 39.55], [-5.26, 3.59, 38.76], [-2.75, 1.66, 38.27], [-5.11, 0.95, 38.24], [-2.59, 4.52, 37.74], [-1.18, 2.77, 36.95], [-3.77, 0.24, 36.95], [-4.96, 4.52, 36.16], [-2.43, 0.97, 35.71], [-4.82, 1.64, 35.57], [-2.29, 3.6, 35.13], [-0.89, 5.35, 34.35], [-3.48, 2.4, 34.32], [-4.66, 3.62, 33.51], [-2.11, 1.56, 33.21], [-4.54, 1.05, 32.83], [-1.91, 4.4, 32.51], [-0.65, 2.73, 31.72], [-3.12, 0.14, 31.75], [-4.2, 4.38, 30.9], [-1.95, 1.07, 30.68], [-5.82, 1.29, 48.46], [-8.99, 4.39, 48.24], [-7.48, 2.76, 47.33], [-10.11, 0.09, 47.4], [-6.26, 4.44, 46.66], [-8.78, 1.05, 46.3], [-6.07, 1.59, 45.86], [-8.7, 3.62, 45.58], [-7.29, 5.36, 44.79], [-9.9, 2.4, 44.77], [-5.87, 3.63, 43.97], [-8.54, 1.64, 43.54], [-5.73, 0.98, 43.38], [-8.39, 4.52, 42.95], [-6.98, 2.77, 42.16], [-9.57, 0.24, 42.16], [-10.76, 4.52, 41.37], [-8.24, 0.95, 40.87], [-10.6, 1.66, 40.84], [-8.08, 3.59, 40.34], [-6.67, 5.34, 39.56], [-9.27, 2.37, 39.55], [-10.45, 3.59, 38.76], [-7.93, 1.66, 38.27], [-10.29, 0.95, 38.24], [-7.78, 4.52, 37.74], [-6.37, 2.77, 36.95], [-8.96, 0.24, 36.95], [-10.15, 4.52, 36.16], [-7.61, 0.97, 35.71], [-9.99, 1.66, 35.59], [-7.46, 3.62, 35.12], [-6.05, 5.36, 34.3], [-8.62, 2.39, 34.34], [-9.77, 3.64, 33.48], [-7.29, 1.57, 33.2], [-9.8, 1.04, 32.92], [-7.1, 4.46, 32.43], [-5.87, 2.78, 31.69], [-8.55, 0.03, 31.8], [-9.78, 4.5, 30.91], [-7.91, 1.3, 30.66], [-11.01, 1.29, 48.46], [-14.18, 4.39, 48.24], [-12.67, 2.76, 47.33], [-15.3, 0.09, 47.4], [-11.44, 4.44, 46.66], [-13.96, 1.05, 46.3], [-11.26, 1.59, 45.86], [-13.88, 3.62, 45.58], [-12.47, 5.36, 44.79], [-15.09, 2.4, 44.77], [-11.06, 3.63, 43.97], [-13.73, 1.64, 43.54], [-10.92, 0.98, 43.38], [-13.57, 4.52, 42.95], [-12.17, 2.77, 42.16], [-14.76, 0.24, 42.16], [-0.38, 4.52, 41.37], [-13.43, 0.95, 40.87], [-0.23, 1.66, 40.84], [-13.27, 3.59, 40.34], [-11.86, 5.34, 39.56], [-14.46, 2.37, 39.55], [-0.08, 3.59, 38.76], [-13.12, 1.66, 38.27], [-15.48, 0.95, 38.24], [-12.96, 4.52, 37.74], [-11.56, 2.77, 36.95], [-14.15, 0.24, 36.95], [-15.33, 4.52, 36.16], [-12.8, 0.97, 35.72], [-15.18, 1.66, 35.58], [-12.65, 3.61, 35.14], [-11.24, 5.35, 34.36], [-13.83, 2.4, 34.35], [-14.96, 3.66, 33.51], [-12.5, 1.54, 33.23], [-14.97, 1.06, 32.88], [-12.29, 4.37, 32.51], [-11.04, 2.74, 31.73], [-13.62, 0.05, 31.86], [-14.77, 4.45, 30.93], [-12.75, 1.14, 30.68]], "largest_force_eV_per_A": 0.048}, "notes_on_the_results": {"warnings": ["In the slab of YTaO₄, the elements' potentials have shifted from the bulk's by amounts that differ by 0.25 eV, and their mean places its edges.", "YTaO₄'s bare levels, and so the dipole, are those of its partly filled plane, and may be far from a real surface's. So may the line-up, where the crystals hardly bond.", "The joined cell has rearranged, moving an atom of Cl in AgCl by 1.4 Å, and another search could end elsewhere.", "Alone, the slab of AgCl has rearranged, moving an atom of Ag by 3.9 Å. Its bare levels are that slab's, and the work is measured against it.", "The method joins the film to the table's slab again only where under 0.5 J/m² of work is left, so this joined cell is the search's own, and may not be the lowest. A lower one would have a higher work, and could have another line-up and dipole.", "The comparison with measurements had each search's own bare slabs and joined cell, so it doesn't test a work that is found this way."]}, "run_times": ["structure search with the learned potential PET-MAD and D3 (222 atoms): 373 s on 16 vCPUs (AMD EPYC).", "r²SCAN+rVV10 potentials and edges of a bulk crystal in our DFT code, 2 runs (2 to 12 atoms): 4 to 7 s each on 16 vCPUs (AMD EPYC, Intel Xeon).", "HSE06 band edges of a bulk crystal in our DFT code, 2 runs (2 to 12 atoms): 9 to 12 s each on 16 vCPUs (AMD EPYC, Intel Xeon).", "r²SCAN+rVV10 relaxation of a slab in our DFT code, 3 runs (96 to 222 atoms): 190 to 1,706 s each on 16 vCPUs (Intel Xeon).", "r²SCAN+rVV10 single point of a slab in our DFT code, 3 runs (96 to 222 atoms): 69 to 544 s each on 16 vCPUs (Intel Xeon).", "r²SCAN+rVV10 single point of the table's slab in our DFT code (96 atoms): 127 s on 16 vCPUs (AMD EPYC).", "HSE06 band edges of AgCl, at listed points and over the zone, in our DFT code (2 atoms): 8 s on 16 vCPUs (AMD EPYC).", "HSE06 band edges of YTaO₄, at listed points and over the zone, in our DFT code (12 atoms): 19 s on 16 vCPUs (Intel Xeon)."]}